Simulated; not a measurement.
{"reaction": "RhCl3 + CH3 → RhCl2 + CH3Cl", "what": "Abstraction in the gas: CH3 takes Cl from Rh.", "about": "One reaction of two uncharged molecules in the gas. The first is a precursor for atomic layer or chemical vapour deposition, a fragment of one or the product of its earlier exchanges, and the other a co-reactant, etchant, by-product or radical that it may meet. Such reactions run where doses overlap, and are only analogues of those on a surface. The reaction was listed by rule, so the same pair may react faster in another way, and its molecules may never have been made. Each is taken as a monomer, though some, such as BH3 and many of Al's, dimerise. Formulas show which atoms are joined, and no multiple bonds.", "method": {"program": "PySCF 2.15.1, in Gaussian basis sets with density fitting. Elements beyond Kr have scalar-relativistic core potentials, and lighter ones no relativity.", "search": "The learned potential OrbMol-v2 searched each molecule's shapes, conformers and spins. It sought the path from random guesses with the bonds half made, and by drawing the free molecules together, and followed each saddle down on both sides. Isomers of one complex are taken to interconvert freely.", "structures": "The lowest few forms of each molecule and the lowest path's saddles were relaxed in ωB97X-D3(BJ), in def2-TZVP with def2-SVP on C and H. So were that path's intermediates, and the reactants' complex and the deepest one where the potential binds them by over 34 kJ/mol, in one whole spin. That functional also gave the harmonic vibrations (by finite differences), the dipoles, the Mayer bond orders and the Hirshfeld charges, whose free atoms are spherical, spin-restricted Hartree–Fock ones.", "energies": "Single points on those structures in def2-TZVPD, with no counterpoise correction. ωB97M-V is the main method, and each molecule has the spin that is lowest in it. Open shells are unrestricted, and so is a singlet saddle, pair's complex or molecule with a partly filled d shell, where ωB97X-D3(BJ) finds that lower. Those states were tested for stability only in that functional, from which the others start. The d⁰ molecules of Cr, Ru and Os were tested too, unless a doubt says otherwise, but are taken as open shells only where all four functionals prefer that by 8 kJ/mol or more, since exact exchange favours it. Other singlet molecules are restricted and untested. r²SCAN has no exact exchange, and usually puts barriers too low. Spin–orbit coupling is left out, but for the levels of free O, OH and halogen atoms, which are from separate first-order PBE0 runs in our DFT code.", "CCSD(T)": "On restricted Hartree–Fock orbitals with a frozen core, in def2-TZVPP, plus MP2's change on going to def2-QZVPP. It isn't extrapolated to a complete basis. Transition metals' outer s and p shells, and the d shells of Ga to Br and In to I, are correlated in these valence bases with no counterpoise correction, which overbinds their saddles and complexes (by up to 26 kJ/mol, or 39%, in a few tests in MP2).", "thermal_terms": "Ideal gases at 1 bar, of rigid rotors with unscaled harmonic vibrations, each in one conformer. The entropy of modes under about 100 cm⁻¹ is damped by Grimme's formula. All the methods share these terms.", "rates": "Transition-state theory from the free reactants over each saddle, with Eckart's tunnelling. That is in series with their meeting, as hard spheres 5 Å across, and with the products' parting, by detailed balance with such a meeting (or for a single product, with its falling apart at kT/h). They're forward rates, in the limit of high pressure, with any complex in a steady state. An error of 10 kJ/mol changes one eightfold at 300 °C. The shared entropies' error can be tenfold too, and isn't in the spread."}, "known_errors": ["Against measurements on small molecules, ωB97M-V missed three of our five marks. Its reaction enthalpies are off by 7 kJ/mol on average (8%) in 27 cases with no transition metal, which passed, and by 20 (24%) in 14 with one, which missed. Its 16 rates of abstraction are off threefold on average, which passed. Its 12 other rates are off twentyfold, and their changes between like cases by 106%, which missed. The worst are its only two of transition metals: Ti(NMe2)4 with NH3 is ten million times too slow, for no known reason, and Fe(CO)4 with H2, which changes spin, 20,000 times too fast. Its 20 activation energies are off by 7 kJ/mol (42%), which missed. In that order CCSD(T), which lacks that Ti case, is off by 6%, 16%, elevenfold, eightfold and 21%. Four more cases have no calculated rate. Nearly all the rates are of silanes and germanes, and none is of Mo, W, Ru, Rh or Ir, nor of an exchange between centres, a silylation, an addition to an oxo or a transfer of O.", "In 47 random cases with a rate, most of them small, a separate search from other random starts gave one over ten times higher in 1 (2%), by 300,000 times, and over ten times lower in 2.", "DFT refines only the potential's lowest saddle for a stage, unless that fails. "], "molecules": {"RhCl3": {"spin": "singlet", "other_spins_over_it_kJ_mol": {"triplet": {"ωB97M-V": 8.6, "PW6B95-D3(BJ)": -3.1, "PBE0-D3(BJ)": -10.5, "r²SCAN-D4": -22.6}, "quintet": {"ωB97M-V": 30.4, "PW6B95-D3(BJ)": 22.2, "PBE0-D3(BJ)": 11.1, "r²SCAN-D4": -10.9}}, "reacting_bonds": ["Rh–Cl 2.16 Å, order 1.09"], "charges_e": ["Rh +0.47"], "dipole_D": 2.44, "symmetry_number": 3}, "CH3": {"spin": "doublet", "dipole_D": 0.0, "symmetry_number": 6}, "RhCl2": {"spin": "quartet", "other_spins_over_it_kJ_mol": {"doublet, as one determinant that mixes spins (⟨S²⟩ is 1.76 in ωB97M-V), so the pure spin's gap can be far from this": {"ωB97M-V": 49.8, "PW6B95-D3(BJ)": 37.3, "PBE0-D3(BJ)": 37.6, "r²SCAN-D4": 32.6}}, "charges_e": ["Rh +0.49"], "dipole_D": 0.04, "symmetry_number": 2}, "CH3Cl": {"spin": "singlet", "reacting_bonds": ["C–Cl 1.77 Å, order 0.97"], "charges_e": ["C -0.08"], "dipole_D": 1.95, "symmetry_number": 3}}, "reaction_enthalpy_at_298_K_kJ_mol": {"ωB97M-V": -168.4, "PW6B95-D3(BJ)": -157.2, "PBE0-D3(BJ)": -157.2, "r²SCAN-D4": -112.6, "CCSD(T)": -145.4, "range": "55.8 kJ/mol, 38% of their mean size", "signs": "agree"}, "of_which_zero_point_kJ_mol": 17.9, "reaction_entropy_at_298_K_J_mol_K": -3.9, "ωB97M-V_reaction_free_energy_at_1_bar_kJ_mol": {"100 °C": -166.7, "200 °C": -165.8, "300 °C": -164.6, "400 °C": -163.2}, "paths": [{"whole_spin": "doublet", "tries": 312, "path": "The lowest found. A lower one may exist.", "stages": [{"saddle_between": "the reactants' complex and an intermediate with both the old and the new bonds, by descents in DFT", "imaginary_mode_cm-1": "447i", "enthalpy_over_the_free_reactants_at_298_K_kJ_mol": {"ωB97M-V": -83.4, "PW6B95-D3(BJ)": -84.8, "PBE0-D3(BJ)": -83.8, "r²SCAN-D4": -74.5, "CCSD(T)": -78.8, "range": "10.3 kJ/mol, 13% of their mean size", "signs": "agree"}, "of_which_zero_point_kJ_mol": 18.3, "entropy_at_298_K_J_mol_K": -148.4, "parting": ["Rh–Cl 2.24 Å, order 0.82"], "forming": ["C–Cl 2.17 Å, order 0.51"], "other_bonds_between_the_two": ["Rh–C 2.36 Å, order 0.43"], "charge_on_the_first_reactants_atoms_e": -0.19, "spin_on_them": 1.02, "structure_Å": "Rh 0.00 0.00 0.00; Cl 0.76 -1.88 -0.92; Cl -1.86 -0.91 0.83; Cl -0.29 1.98 0.97; C -0.12 -1.07 2.11; H 0.92 -0.72 1.97; H -0.63 -0.54 2.91; H -0.19 -2.15 2.12"}, {"no_barrier": "On the potential the free products can fall together into an intermediate with both the old and the new bonds with no barrier. ωB97X-D3(BJ) single points at 17 places on that approach, from +40 to -53 kJ/mol over those molecules in their lowest spins, show none over 4 kJ/mol, though one between two of them wouldn't show, and that functional and basis tend to bind more than ωB97M-V does."}], "lowest_complexes_found": [{"what": "an intermediate with both the old and the new bonds", "enthalpy_over_the_free_reactants_at_298_K_kJ_mol": {"ωB97M-V": -209.0, "PW6B95-D3(BJ)": -195.1, "PBE0-D3(BJ)": -194.7, "r²SCAN-D4": -158.8, "range": "50.2 kJ/mol, 27% of their mean size", "signs": "agree"}, "entropy_at_298_K_J_mol_K": -134.7, "parting": ["Rh–Cl 2.30 Å, order 0.58"], "forming": ["C–Cl 1.79 Å, order 0.90"], "charge_on_the_first_reactants_atoms_e": -0.17, "spin_on_them": 1.0}, {"what": "the reactants' complex", "enthalpy_over_the_free_reactants_at_298_K_kJ_mol": {"ωB97M-V": -202.7, "PW6B95-D3(BJ)": -213.9, "PBE0-D3(BJ)": -220.2, "r²SCAN-D4": -230.1, "range": "27.4 kJ/mol, 13% of their mean size", "signs": "agree"}, "entropy_at_298_K_J_mol_K": -139.5, "parting": ["Rh–Cl 2.21 Å, order 1.00"], "forming": ["C–Cl 3.13 Å, order 0.00"], "other_bonds_between_the_two": ["Rh–C 1.99 Å, order 1.04"], "charge_on_the_first_reactants_atoms_e": -0.04, "spin_on_them": 1.02}]}, {"whole_spin": "quartet", "tries": 264, "path": "The lowest found. A lower one may exist.", "stages": [{"saddle_between": "the reactants' complex and the products' complex, by descents in DFT", "imaginary_mode_cm-1": "449i", "enthalpy_over_the_free_reactants_at_298_K_kJ_mol": {"ωB97M-V": -55.3, "PW6B95-D3(BJ)": -61.6, "PBE0-D3(BJ)": -67.4, "r²SCAN-D4": -73.0, "range": "17.7 kJ/mol, 28% of their mean size", "signs": "agree"}, "of_which_zero_point_kJ_mol": 15.5, "entropy_at_298_K_J_mol_K": -124.0, "parting": ["Rh–Cl 2.32 Å, order 0.75"], "forming": ["C–Cl 2.27 Å, order 0.46"], "other_bonds_between_the_two": ["Rh–C 2.35 Å, order 0.50"], "charge_on_the_first_reactants_atoms_e": -0.2, "spin_on_them": 3.06, "structure_Å": "Rh 0.00 0.00 0.00; Cl 0.94 1.06 -1.73; Cl 0.78 -1.32 1.62; Cl -2.31 0.18 0.06; C -1.08 1.66 1.26; H -0.12 2.13 1.01; H -1.11 1.16 2.23; H -1.92 2.33 1.06"}]}], "rates": {"whole_spin": "doublet", "°C": [100, 200, 300, 400], "log10_rate_constant_cm3_per_molecule_and_s": {"ωB97M-V": [-9.2, -9.2, -9.1, -9.1], "PW6B95-D3(BJ)": [-9.2, -9.2, -9.1, -9.1], "PBE0-D3(BJ)": [-9.2, -9.2, -9.1, -9.1], "r²SCAN-D4": [-9.2, -9.2, -9.1, -9.1], "CCSD(T)": [-9.2, -9.2, -9.1, -9.1], "range": [0.0, 0.0, 0.0, 0.0]}, "ωB97M-V_log10_chance_per_collision": [0.0, 0.0, 0.0, 0.0], "ωB97M-V_limited_at_300_°C_by": "the reactants' meeting, so this is only a ceiling, and the need to line up can make the real rate far lower", "ωB97M-V_tunnelling_factor_at_the_highest_saddle": [1.0, 1.0, 1.0, 1.0]}, "doubts": ["Some of these results are doubtful; see the notes after them."], "notes_on_the_results": {"doubts": ["RhCl3 is lower as a triplet in PW6B95-D3(BJ) (3 kJ/mol) and PBE0-D3(BJ) (10 kJ/mol) and r²SCAN-D4 (23 kJ/mol), but every method's values are for the singlet.", "RhCl3 is lower as a quintet in r²SCAN-D4 (11 kJ/mol), but every method's values are for the singlet.", "CCSD(T) is unsure for RhCl2, whose T1 diagnostic is 0.056.", "The rate is the doublet path's, which the products in their lowest spins can reach only by a change of spin. That crossing wasn't calculated, and can make it far slower, unless they can first form in that spin at little cost.", "Its highest saddle lies below the free reactants in electronic energy, where transition-state theory overstates the rate. No barrier was sought on the way into the complex before it."]}, "run_times": ["search over shapes, conformers and spins, with the learned potential OrbMol-v2, 4 runs (3 to 5 atoms): 13 to 26 s each on 4 vCPUs (AMD EPYC, Intel Xeon).", "ωB97X-D3(BJ) relaxations and vibrations, and single points in four functionals, in PySCF, 2 runs (3 to 4 atoms): 610 to 2,170 s each on 16 vCPUs (AMD EPYC).", "ωB97X-D3(BJ) relaxations and vibrations, and single points in four functionals, in PySCF, 2 runs (4 to 5 atoms): 17 to 38 s each on 4 vCPUs (AMD EPYC).", "search for a reaction's path, with the learned potential OrbMol-v2, 4 runs (8 atoms): 163 to 248 s each on 16 vCPUs (AMD EPYC).", "ωB97X-D3(BJ) saddle search and vibrations, and single points in four functionals, in PySCF, 2 runs (8 atoms): 1,768 to 2,363 s each on 8 vCPUs (AMD EPYC, Intel Xeon).", "ωB97X-D3(BJ) single points along a path, in PySCF (8 atoms): 1,483 s on 8 vCPUs (AMD EPYC).", "ωB97X-D3(BJ) relaxation of a complex, its vibrations, and single points in four functionals, in PySCF, 2 runs (8 atoms): 439 to 1,141 s each on 8 vCPUs (AMD EPYC).", "CCSD(T) in a triple-zeta basis, and MP2 in that and a quadruple-zeta one, in PySCF, 2 runs (8 atoms): 4,057 to 5,023 s each on 16 vCPUs (AMD EPYC).", "CCSD(T) in a triple-zeta basis, and MP2 in that and a quadruple-zeta one, in PySCF, 2 runs (3 to 4 atoms): 411 to 467 s each on 8 vCPUs (AMD EPYC).", "CCSD(T) in a triple-zeta basis, and MP2 in that and a quadruple-zeta one, in PySCF, 2 runs (4 to 5 atoms): 11 to 18 s each on 4 vCPUs (AMD EPYC)."]}